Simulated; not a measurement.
{"formula": "Eu3NpO6", "space_group": "R-3", "property": "a calculation that gave no result", "of": {"calculation": "relaxation and ground state"}, "method": {"name": "r²SCAN", "program": "dft"}, "structure": {"left_out_as_possibly_compressed": true, "relaxed_in": null, "starting_structure": "a guess, made by putting other elements into another crystal's structure, and relaxing or resizing it with learned potentials"}, "notes_on_the_results": {"notes": ["It was stopped before it finished."]}, "run_times": {"relaxation_and_ground_state": ["The learned potential PET-OMat, first guess at the structure, which DFT may not use (20 atoms): 11 s on 4 vCPUs (Intel Xeon).", "r²SCAN single point (20 atoms, 32 k-points, spin-polarised): 3.6 min on 4 vCPUs (Intel Xeon).", "r²SCAN single point, 70 runs (spin-polarised): from 46 s (20 atoms, 54 k-points, light settings) to 73 min (40 atoms, 40 k-points, light settings) on 16 vCPUs (Intel Xeon), summing to 19 h.", "r²SCAN single point (40 atoms, 64 k-points, spin-polarised, light settings): 1.7 h on 32 vCPUs (Intel Xeon).", "r²SCAN relaxation, with its SCF unconverged, 11 runs (spin-polarised): from 5.0 min to 25 min (both of those: 20 atoms, 128 k-points) on 16 vCPUs (Intel Xeon), summing to 2.7 h.", "r²SCAN relaxation, 2 runs (20 atoms, 128 k-points, spin-polarised): 52 min (8 steps) and 66 min (11 steps) on 16 vCPUs (Intel Xeon).", "r²SCAN relaxation, 7 runs (20 atoms, spin-polarised): from 70 min (250 k-points, 9 steps) to 3.1 h (128 k-points, 21 steps) on 32 vCPUs (Intel Xeon), summing to 14 h.", "r²SCAN single point, with its SCF unconverged, 2 runs (40 atoms, spin-polarised, light settings): 18 min (64 k-points) and 1.9 h (40 k-points) on 16 vCPUs (Intel Xeon).", "r²SCAN relaxation, unfinished, 2 runs (40 atoms, 60 k-points, spin-polarised): 5.0 h each on 32 vCPUs (Intel Xeon).", "Together these used 1236 vCPU-hours."]}}